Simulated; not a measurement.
{"solid": "Mo", "about": "An element, for the thermochemistry of conductors' atomic layer deposition. It was relaxed from a database's structure, with no shaking. No other forms were searched, so this needn't be the lowest or the usual one.", "method": "Plane-wave PAW DFT, with no Hubbard U or spin–orbit coupling. rev-vdW-DF2 made the structures, and the other functionals are single points on those. Each energy had a search for lower electronic states, and is extrapolated to no smearing. optB88-vdW is close kin to rev-vdW-DF2, so their agreement shows little, and RPBE has no dispersion, which leaves layered and molecular crystals strained or unbound. Every functional's thermal terms come from rev-vdW-DF2's harmonic phonons (by phonopy), at a fixed volume, with no electronic, magnetic or configurational entropy. Melting, sublimation and other changes of phase are ignored.", "in_rev-vdW-DF2": {"space_group": "Im-3m (229)", "volume_in_Å³_an_atom": 15.61, "shortest_distances_in_Å": {"Mo–Mo": 2.727}, "structure": {"cell": {"a_Å": 2.727, "b_Å": 2.727, "c_Å": 2.727, "alpha": 109.471, "beta": 109.471, "gamma": 109.471}, "fractional_positions": "Mo 0.0000 0.0000 0.0000"}, "phonons": {"atoms_in_the_supercell": 64, "highest_in_cm⁻¹_with_no_LO–TO_splitting": 262, "zero_point_energy_in_eV_an_atom": 0.036, "entropy_at_298_K_in_J/K_a_mole_of_formula_units": 28.6}}, "relaxed_in_each_other_functional": {"r²SCAN+rVV10": {"volume_changes_by_percent": -0.4}, "optB88-vdW": {"volume_changes_by_percent": 1.2}, "RPBE": {"volume_changes_by_percent": 2.6}}, "run_times": ["rev-vdW-DF2 relaxation of a crystal (1 atoms): 4 s on 16 vCPUs (AMD EPYC).", "rev-vdW-DF2 single point, with a search for lower electronic states (1 atoms): 6 s on 16 vCPUs (AMD EPYC).", "r²SCAN+rVV10 single point, with a search for lower electronic states (1 atoms): 7 s on 16 vCPUs (AMD EPYC).", "optB88-vdW single point, with a search for lower electronic states (1 atoms): 7 s on 16 vCPUs (AMD EPYC).", "RPBE single point, with a search for lower electronic states (1 atoms): 4 s on 16 vCPUs (AMD EPYC).", "rev-vdW-DF2 forces for phonopy's finite displacements, in the DFT code (64 atoms): 139 s on 16 vCPUs (AMD EPYC).", "r²SCAN+rVV10 relaxation of a crystal (1 atoms): 4 s on 16 vCPUs (AMD EPYC).", "optB88-vdW relaxation of a crystal (1 atoms): 5 s on 16 vCPUs (AMD EPYC).", "RPBE relaxation of a crystal (1 atoms): 3 s on 16 vCPUs (AMD EPYC)."]}